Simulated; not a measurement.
{"formula": "Ge(SO4)2", "space_group": "R3", "property": "infrared spectrum", "method": {"name": "r²SCAN, from the harmonic vibrations at Γ and the Born charges", "program": "dft", "known_error": "In our tests of r²SCAN on 200 measured infrared and Raman lines of 41 crystals, half of the frequencies were within 1.6% and nine in ten within 7%, soft ones worst, but no intensity was compared with a measurement."}, "notes": ["By symmetry, the optical modes are 32A + 32E, seen in both Raman and infrared spectra.", "Only a few kinds of bond are examined in naming a mode's motion, so it may also stretch others.", "The lines are at their harmonic, transverse frequencies. Stability away from Γ wasn't calculated. Intensities are areas, averaged over directions and for a mole of the formula as it's written. A relative one has the largest as 100. Brackets give the direction of the field that is absorbed. Only the main shares of the kinetic energy are given.", "The remaining notes are on the crystal's structure and ground state.", "The gap in r²SCAN is typically 20 to 30% too narrow, by our tests."], "structure": {"cell": {"a": 7.937, "c": 21.949}, "sites": [["Ge", "3a", 0, 0, 0], ["Ge", "3a", 0, 0, 0.2032], ["Ge", "3a", 0, 0, 0.4934], ["S", "9b", 0.0089, 0.2853, 0.1001], ["S", "9b", 0.0434, 0.6689, 0.2652], ["O", "9b", 0.03, 0.1953, 0.4372], ["O", "9b", 0.0438, 0.8257, 0.5406], ["O", "9b", 0.0696, 0.2168, 0.1552], ["O", "9b", 0.0796, 0.5247, 0.4298], ["O", "9b", 0.0885, 0.2293, 0.0456], ["O", "9b", 0.1736, 0.7309, 0.9149], ["O", "9b", 0.1884, 0.7701, 0.3095], ["O", "9b", 0.197, 0.7471, 0.6156]], "relaxed_in": "r²SCAN", "starting_structure": "a guess, made by putting other elements into another crystal's structure, and relaxing or resizing it with learned potentials"}, "values": {"infrared_active_lines": 64, "strongest_line_cm-1": 1002, "its_intensity_km_per_mol": 2007, "total_intensity_km_per_mol": 8462, "highest_polar_longitudinal_frequency_cm-1": 1410, "lines": [{"frequency_cm-1": 60, "symmetry": "E (⊥ c)", "relative_intensity": 0, "raman_active": true, "kinetic_energy": "O 88%", "motion": "turns SO₄ groups"}, {"frequency_cm-1": 97, "symmetry": "E (⊥ c)", "relative_intensity": 0, "raman_active": true, "kinetic_energy": "O 77%, S 20%", "motion": "shifts SO₄ groups"}, {"frequency_cm-1": 115, "symmetry": "A (∥ c)", "relative_intensity": 0, "raman_active": true, "kinetic_energy": "O 91%", "motion": "turns SO₄ groups"}, {"frequency_cm-1": 119, "symmetry": "E (⊥ c)", "relative_intensity": 0, "raman_active": true, "kinetic_energy": "O 84%", "motion": "turns SO₄ groups"}, {"frequency_cm-1": 141, "symmetry": "A (∥ c)", "relative_intensity": 0, "raman_active": true, "kinetic_energy": "O 57%, S 23%, Ge 20%", "motion": "shifts SO₄ groups"}, {"frequency_cm-1": 143, "symmetry": "E (⊥ c)", "relative_intensity": 0, "raman_active": true, "kinetic_energy": "O 77%", "motion": "turns SO₄ groups"}, {"frequency_cm-1": 150, "symmetry": "A (∥ c)", "relative_intensity": 1, "raman_active": true, "kinetic_energy": "O 81%", "motion": "turns SO₄ groups"}, {"frequency_cm-1": 154, "symmetry": "A (∥ c)", "relative_intensity": 0, "raman_active": true, "kinetic_energy": "O 72%, S 22%", "motion": "shifts SO₄ groups"}, {"frequency_cm-1": 157, "symmetry": "E (⊥ c)", "relative_intensity": 0, "raman_active": true, "kinetic_energy": "O 80%"}, {"frequency_cm-1": 176, "symmetry": "E (⊥ c)", "relative_intensity": 1, "raman_active": true, "kinetic_energy": "O 74%"}, {"frequency_cm-1": 192, "symmetry": "A (∥ c)", "relative_intensity": 2, "raman_active": true, "kinetic_energy": "O 59%, Ge 23%, S 18%"}, {"frequency_cm-1": 199, "symmetry": "E (⊥ c)", "relative_intensity": 2, "raman_active": true, "kinetic_energy": "O 46%, Ge 45%"}, {"frequency_cm-1": 201, "symmetry": "A (∥ c)", "relative_intensity": 0, "raman_active": true, "kinetic_energy": "O 60%, Ge 22%, S 17%"}, {"frequency_cm-1": 216, "symmetry": "A (∥ c)", "relative_intensity": 1, "raman_active": true, "kinetic_energy": "O 78%", "motion": "turns SO₄ groups"}, {"frequency_cm-1": 216, "symmetry": "E (⊥ c)", "relative_intensity": 4, "raman_active": true, "kinetic_energy": "O 59%, Ge 21%, S 20%", "motion": "shifts SO₄ groups"}, {"frequency_cm-1": 240, "symmetry": "A (∥ c)", "relative_intensity": 5, "raman_active": true, "kinetic_energy": "O 79%, Ge 17%", "motion": "turns SO₄ groups"}, {"frequency_cm-1": 245, "symmetry": "E (⊥ c)", "relative_intensity": 3, "raman_active": true, "kinetic_energy": "O 60%, Ge 24%, S 16%"}, {"frequency_cm-1": 258, "symmetry": "A (∥ c)", "relative_intensity": 5, "raman_active": true, "kinetic_energy": "O 58%, Ge 34%"}, {"frequency_cm-1": 265, "symmetry": "E (⊥ c)", "relative_intensity": 14, "raman_active": true, "kinetic_energy": "O 46%, Ge 44%"}, {"frequency_cm-1": 281, "symmetry": "A (∥ c)", "relative_intensity": 0, "raman_active": true, "kinetic_energy": "O 54%, Ge 37%"}, {"frequency_cm-1": 302, "symmetry": "E (⊥ c)", "relative_intensity": 0, "raman_active": true, "kinetic_energy": "O 88%", "motion": "turns SO₄ groups"}, {"frequency_cm-1": 307, "symmetry": "A (∥ c)", "relative_intensity": 1, "raman_active": true, "kinetic_energy": "O 87%"}, {"frequency_cm-1": 319, "symmetry": "E (⊥ c)", "relative_intensity": 1, "raman_active": true, "kinetic_energy": "O 77%, Ge 16%"}, {"frequency_cm-1": 334, "symmetry": "A (∥ c)", "relative_intensity": 1, "raman_active": true, "kinetic_energy": "O 67%, Ge 23%"}, {"frequency_cm-1": 351, "symmetry": "A (∥ c)", "relative_intensity": 4, "raman_active": true, "kinetic_energy": "O 76%, S 17%", "motion": "shifts SO₄ groups"}, {"frequency_cm-1": 367, "symmetry": "E (⊥ c)", "relative_intensity": 17, "raman_active": true, "kinetic_energy": "O 69%, Ge 21%"}, {"frequency_cm-1": 379, "symmetry": "E (⊥ c)", "relative_intensity": 7, "raman_active": true, "kinetic_energy": "O 69%, Ge 26%"}, {"frequency_cm-1": 383, "symmetry": "A (∥ c)", "relative_intensity": 6, "raman_active": true, "kinetic_energy": "O 80%"}, {"frequency_cm-1": 417, "symmetry": "E (⊥ c)", "relative_intensity": 2, "raman_active": true, "kinetic_energy": "O 96%", "motion": "bends SO₄ groups"}, {"frequency_cm-1": 433, "symmetry": "E (⊥ c)", "relative_intensity": 0, "raman_active": true, "kinetic_energy": "O 94%", "motion": "bends SO₄ groups"}, {"frequency_cm-1": 444, "symmetry": "A (∥ c)", "relative_intensity": 0, "raman_active": true, "kinetic_energy": "O 92%", "motion": "bends SO₄ groups"}, {"frequency_cm-1": 448, "symmetry": "A (∥ c)", "relative_intensity": 2, "raman_active": true, "kinetic_energy": "O 90%", "motion": "bends SO₄ groups"}, {"frequency_cm-1": 473, "symmetry": "E (⊥ c)", "relative_intensity": 2, "raman_active": true, "kinetic_energy": "O 92%", "motion": "bends SO₄ groups"}, {"frequency_cm-1": 480, "symmetry": "A (∥ c)", "relative_intensity": 0, "raman_active": true, "kinetic_energy": "O 93%", "motion": "bends SO₄ groups"}, {"frequency_cm-1": 499, "symmetry": "A (∥ c)", "relative_intensity": 0, "raman_active": true, "kinetic_energy": "O 94%", "motion": "bends SO₄ groups"}, {"frequency_cm-1": 500, "symmetry": "E (⊥ c)", "relative_intensity": 0, "raman_active": true, "kinetic_energy": "O 94%", "motion": "bends SO₄ groups"}, {"frequency_cm-1": 561, "symmetry": "E (⊥ c)", "relative_intensity": 2, "raman_active": true, "kinetic_energy": "O 69%, S 29%", "motion": "bends SO₄ groups"}, {"frequency_cm-1": 574, "symmetry": "A (∥ c)", "relative_intensity": 2, "raman_active": true, "kinetic_energy": "O 69%, S 29%", "motion": "bends SO₄ groups"}, {"frequency_cm-1": 589, "symmetry": "E (⊥ c)", "relative_intensity": 2, "raman_active": true, "kinetic_energy": "O 67%, S 31%", "motion": "bends SO₄ groups"}, {"frequency_cm-1": 599, "symmetry": "A (∥ c)", "relative_intensity": 0, "raman_active": true, "kinetic_energy": "O 72%, S 28%", "motion": "bends SO₄ groups"}, {"frequency_cm-1": 615, "symmetry": "E (⊥ c)", "relative_intensity": 9, "raman_active": true, "kinetic_energy": "O 70%, S 28%", "motion": "bends SO₄ groups"}, {"frequency_cm-1": 617, "symmetry": "A (∥ c)", "relative_intensity": 0, "raman_active": true, "kinetic_energy": "O 67%, S 28%", "motion": "bends SO₄ groups"}, {"frequency_cm-1": 625, "symmetry": "E (⊥ c)", "relative_intensity": 2, "raman_active": true, "kinetic_energy": "O 79%, S 18%", "motion": "bends SO₄ groups"}, {"frequency_cm-1": 626, "symmetry": "A (∥ c)", "relative_intensity": 0, "raman_active": true, "kinetic_energy": "O 76%, S 23%", "motion": "bends SO₄ groups"}, {"frequency_cm-1": 651, "symmetry": "A (∥ c)", "relative_intensity": 3, "raman_active": true, "kinetic_energy": "O 67%, S 32%", "motion": "bends SO₄ groups"}, {"frequency_cm-1": 654, "symmetry": "E (⊥ c)", "relative_intensity": 1, "raman_active": true, "kinetic_energy": "O 68%, S 29%", "motion": "bends SO₄ groups"}, {"frequency_cm-1": 678, "symmetry": "E (⊥ c)", "relative_intensity": 1, "raman_active": true, "kinetic_energy": "O 67%, S 28%", "motion": "bends SO₄ groups"}, {"frequency_cm-1": 683, "symmetry": "A (∥ c)", "relative_intensity": 2, "raman_active": true, "kinetic_energy": "O 68%, S 27%", "motion": "bends SO₄ groups"}, {"frequency_cm-1": 908, "symmetry": "E (⊥ c)", "relative_intensity": 12, "raman_active": true, "kinetic_energy": "O 60%, S 40%", "motion": "stretches S–O antisymmetrically"}, {"frequency_cm-1": 930, "symmetry": "E (⊥ c)", "relative_intensity": 37, "raman_active": true, "kinetic_energy": "O 66%, S 34%", "motion": "stretches S–O antisymmetrically"}, {"frequency_cm-1": 966, "symmetry": "A (∥ c)", "relative_intensity": 73, "raman_active": true, "kinetic_energy": "O 65%, S 34%", "motion": "stretches S–O antisymmetrically"}, {"frequency_cm-1": 968, "symmetry": "E (⊥ c)", "relative_intensity": 10, "raman_active": true, "kinetic_energy": "O 72%, S 28%", "motion": "stretches S–O antisymmetrically"}, {"frequency_cm-1": 996, "symmetry": "A (∥ c)", "relative_intensity": 1, "raman_active": true, "kinetic_energy": "O 69%, S 30%", "motion": "stretches S–O antisymmetrically"}, {"frequency_cm-1": 1002, "symmetry": "E (⊥ c)", "relative_intensity": 100, "raman_active": true, "kinetic_energy": "O 64%, S 36%", "motion": "stretches S–O antisymmetrically"}, {"frequency_cm-1": 1026, "symmetry": "A (∥ c)", "relative_intensity": 3, "raman_active": true, "kinetic_energy": "O 87%", "motion": "stretches S–O"}, {"frequency_cm-1": 1028, "symmetry": "E (⊥ c)", "relative_intensity": 14, "raman_active": true, "kinetic_energy": "O 94%", "motion": "stretches S–O"}, {"frequency_cm-1": 1042, "symmetry": "E (⊥ c)", "relative_intensity": 3, "raman_active": true, "kinetic_energy": "O 86%", "motion": "stretches S–O"}, {"frequency_cm-1": 1071, "symmetry": "A (∥ c)", "relative_intensity": 9, "raman_active": true, "kinetic_energy": "O 95%", "motion": "stretches S–O"}, {"frequency_cm-1": 1166, "symmetry": "A (∥ c)", "relative_intensity": 5, "raman_active": true, "kinetic_energy": "O 66%, S 34%", "motion": "stretches S–O antisymmetrically"}, {"frequency_cm-1": 1173, "symmetry": "A (∥ c)", "relative_intensity": 2, "raman_active": true, "kinetic_energy": "O 67%, S 33%", "motion": "stretches S–O antisymmetrically"}, {"frequency_cm-1": 1367, "symmetry": "E (⊥ c)", "relative_intensity": 5, "raman_active": true, "kinetic_energy": "O 60%, S 40%", "motion": "stretches S–O antisymmetrically"}, {"frequency_cm-1": 1383, "symmetry": "A (∥ c)", "relative_intensity": 8, "raman_active": true, "kinetic_energy": "O 59%, S 41%", "motion": "stretches S–O antisymmetrically"}, {"frequency_cm-1": 1392, "symmetry": "E (⊥ c)", "relative_intensity": 24, "raman_active": true, "kinetic_energy": "O 59%, S 41%", "motion": "stretches S–O antisymmetrically"}, {"frequency_cm-1": 1408, "symmetry": "A (∥ c)", "relative_intensity": 0, "raman_active": true, "kinetic_energy": "O 58%, S 42%", "motion": "stretches S–O antisymmetrically"}]}, "ground_state": {"method": "r²SCAN", "program": "dft", "energy_above_hull_meV_per_atom": 24, "magnetic_order": "none"}, "notes_on_the_results": {"notes": ["The Born charges, as means over directions and each element's atoms, are 4.54 for Ge, 3.80 for S and −1.52 for O. A line's dipole needn't follow from the mean Born charges, since their principal values run from 2.89 to 4.58 for S and from −3.56 to −0.77 for O.", "The remaining notes are on the crystal's structure and ground state.", "The crystal lies 24 meV per atom above another structure of this formula, one from our own calculations in space group P-3, whose strongest bonds, judged by their lengths, form layers."]}, "run_times": {"this_property": ["r²SCAN DFPT Γ-point phonons, permittivity and Born charges with their ground state (33 atoms, 3×3×3 k-mesh, further k-points of its own for the field's response): 2.0 min on 16 vCPUs (Intel Xeon)."]}}